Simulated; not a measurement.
{"film": "amorphous In–Zn oxide (In:Zn = 2:1)", "defect": "a doubly ionised oxygen vacancy", "series": "Oxygen vacancies in whole cells of amorphous In–Ga–Zn oxides, from film to film", "method": "Plane-wave PAW DFT in our DFT code, at the one k-point (¼, ¼, ¼) and at the film's own fixed lattice. r²SCAN found the structures, with the middle of a smooth cutoff at 330 eV in the searches and then at 540 eV. HSE06, DD-PBE0 and HISS are single points at those structures, at 510 eV. DD-PBE0 has 1/ε∞ = 0.246 of exact exchange, by the film's calculated ε∞, and HISS is a double range-separated hybrid. An even number of electrons was relaxed without spin, and then tested for a lower magnetic state in r²SCAN, but not in the hybrids. \"HSE06, relaxed\" has each structure converged again in HSE06. The search alone was at the k-point (½, ½, ½). A site is named by the metals about its O in the perfect film. A vacancy's site is the O's place that is left over when all O are matched to those by the least movement. The vacancy was relaxed at every O, and again with each near O halfway into it. Further starts came from a learned potential, which relaxed nine hard shakes at every O, and annealed the 16 lowest sites for 16 ps at up to 900 K. The neutral vacancy was relaxed at every O and about the lowest ionised forms, with metals drawn together, but had no anneal of its own, which may raise the level. A neutral form counts only if it keeps its electrons, though one that gives them to the conduction band may lie lower. A minimum or a hop wasn't kept if its atoms that move over 0.5 Å (16 or more, for a neutral form) form a chain across the cell, and so join their own images. A glass can relax for good when it's disturbed. So at low or limiting minima the defect was undone and the film relaxed, and any gain of over 0.05 eV was added back there, and at each minimum that is nearer to that film than to the first. That test can miss a gain, so a low site may still owe some of its depth to one. It can also find a gain that a form hadn't taken, which puts that form too high. A vacancy's O was put back in its own place and in other holes, 24 of them for the lowest sites. Hops between those minima were then tried in rounds, the likeliest to carry the flow first, by nudged elastic bands, and each saddle was converged and relaxed down both sides. It gets the lesser of their gains, and lies no lower than either. A converged elastic band also joins its own ends, at its top, and a low one that failed to was run longer, with twice the images. A band can step over a narrow saddle or a gain, or pass through a minimum or a hop that spans the cell, and so may join its ends too low. A minimum's chain across the cell was counted from the first film. But once the search had ended, up to two refused minima of charge +2 were tested further, if they lay over 0.05 eV under the lowest and had no chain as counted from a film that had relaxed for good. Each was kept if it stayed that low after more tests for a gain, and also after allowing for its change against plain vacancies in a cell four times as large. A gain that those tests found was also added back at any kept minimum that is nearer to its film than to every earlier one. The long-range barrier is the top of the lowest way that was found from a site to its own periodic image, over the cell's lowest site, without the zero-point energy. The diffusivity D is that of one defect in equilibrium on the whole periodic network, as the mean of three axes. The search aims at the lowest way in any direction, so D is often that of one channel, which repeats from cell to cell. Rates are from harmonic transition-state theory with quantum modes and no thermal expansion, times Skodje and Truhlar's tunnelling factor for a parabolic barrier. A prefactor is one saddle's rate divided by exp(−barrier/kT), so it includes the zero-point energy, which the barrier leaves out. Every method's rate has r²SCAN's prefactor, in which any other mode within 15 cm⁻¹ of zero counts as 15. The modes are the whole cell's, at the search's settings. A site's share of the time includes its vibrations' free energy, and a rate from the lowest site counts only for that site's share. Only the sites and saddles that matter most were converged at 540 eV, and have their own hybrids and modes. The rest keep the search's energies, moved as those moved on average, though a hybrid can reorder them by a few tenths of an eV. A linear fit of ours, of the hybrids' energies to interatomic distances, then picked any further minima of charge +2 that a hybrid might put under the lowest, and up to three of those were converged too. One was passed over if it lay in another relaxed film, or if its own or a neighbour's undoing showed a gain in r²SCAN, or by that fit one of over half its depth in a hybrid. No value is the fit's. It also picked saddles to converge, where their assumed heights made a hybrid's way across seem too low or too high. A step's free energy is never taken as lower than that of either end. Where unconverged minima more than halved D in that way, the weightiest were converged too. A missed hop would make D too low, and a missed deeper site too high. A real film also has rarer and deeper sites than one cell, and other defects that trap, so fewer defects should move more slowly there. A formation energy has the Fermi level at the same method's conduction edge, with the atoms at rest, counts O from ½O₂ and H from ½H₂, and has Kumagai and Oba's correction for a charge's images, as the mean over the cell's converged structures at that charge. The level is the Fermi level at which the lowest forms that were found at the two charges tie, wherever they lie in the cell. It's counted from that edge, so one in the gap is negative. D is the vacancy's, as the net flow of O that it carries, and not a tracer's. D at the edge is for the Fermi level at the conduction edge, if the ionised vacancy freely becomes the cell's lowest neutral one, which is assumed not to move. That one's hops would raise it, and a lower neutral form would lower it. It leaves out the charge +1, and the change in vibrations between those two. In, Ga and Zn count as bonded to O within 2.65, 2.35 and 2.5 Å, and to H within 2.45, 2.2 and 2.25. A bond to O is broken or made if it passes that by 0.15 Å on both sides.", "film's_making": "The film is modelled by 8 cubic, periodic and stoichiometric cells of 168 atoms, with no surface and no hydrogen of their own. A learned potential cooled each from a melt, at 30 K/ps from 1,900 to 700 K, at no pressure. Most compositions were cooled more slowly, but those like this one then tend to crystallise. r²SCAN relaxed the cells to zero pressure, though a cube keeps a shear stress of about 1 GPa, and aged them: it put a vacancy (neutral, and +2) or a proton at each O, or a hydride beside each metal atom, relaxed, undid that and relaxed again, and kept any form that was over 0.04 eV lower with no O–O or metal–metal bond. A wider search can still find lower ones. A sputtered or ALD film isn't made so, and its structure may differ.", "known_errors": "An ionised vacancy's change fills much of so small a cell, so one cell's figures are rough. In six cells of different compositions, r²SCAN's search went on with more starts at every O, about 65% more hops and a longer anneal at 1,000 K. That found a lower way across in three, by 0.10 to 0.32 eV, and moved the barrier by 0.13 eV (root mean square; 9%) and D at 300 °C by 0.9 of a decade. In 12 cells the lowest site and the two weightiest saddles were converged again in a cell eight times as large, in r²SCAN at the lower cutoff and with no new search. The heights of 19 saddles moved by 0.27 eV (root mean square; 19% of the mean barrier), and by up to 0.8, while 5 didn't converge. None of those cells was of lowered density. A minimum that is nearer to several relaxed films than to the first takes the greatest of their gains, which may be too much. At the search's own sites every method takes r²SCAN's gain, which the lowest has in about a third of the cells. Some of a site's depth in a hybrid may be a gain of the film's that r²SCAN lacks. The remaining tests were of single hops in such films. At the full cutoff and with opposite finite differences, 12 hops' r²SCAN prefactors moved by 0.08 of a decade (root mean square; 20%), but the harmonic approximation itself wasn't tested. At the same structures, 31 r²SCAN barriers differed in VASP by 0.05 eV (root mean square; 6%). Against the RPA at the same structures, 36 barriers of defects with H were on average 12% lower in r²SCAN, and 7 to 8% in HSE06 and DD-PBE0, while HISS's scattered by 12%. For 24 of bare vacancies, the root mean square difference was 5% in HSE06 and DD-PBE0, 10% in r²SCAN and 14% in HISS.", "lab_check": "We found no measured barrier or rate that is known to be this defect's, so these values are unchecked. Models of films' anneals and transistors' drift that were built on like calculations have missed their tests against measurements.", "cell": {"name": "cell 7", "atoms": "In48 Zn24 O96", "side_Å": 13.01, "film's_density_g/cm³": 6.48, "defects_per_cm³": "5e+20"}, "search": "660 relaxations and 630 tried hops gave 522 minima and 303 saddles that were kept. Of those, 7 sites and 8 tops were converged at 540 eV and kept, which in r²SCAN at 300 °C have 66% of the defect's time and 81% of the resistance. The main ones are given.", "lowest_sites": [{"site": "O 147 (In3Zn)", "film's_change": {"furthest_move": "In by 0.92 Å", "move_over_0.5_Å": "1 In, 2 Zn and 3 O", "bonds_broken": "3 Zn–O", "bonds_made": "3 In–O and 2 Zn–O"}, "over_the_lowest_eV": {"r²SCAN": 0.0, "HSE06": 0.1, "DD-PBE0": 0.09, "HISS": 0.25, "HSE06, relaxed": 0.17}, "share_of_the_defect's_time_in_r²SCAN": {"100 °C": "15%", "400 °C": "7%"}}, {"site": "O 162 (In3Zn)", "film's_change": {"furthest_move": "In by 1.36 Å", "move_over_0.5_Å": "2 In, 5 O and 3 Zn", "bonds_broken": "3 In–O and 4 Zn–O", "bonds_made": "4 In–O and 1 Zn–O"}, "over_the_lowest_eV": {"r²SCAN": 0.03, "HSE06": 0.07, "DD-PBE0": 0.07, "HISS": 0.15, "HSE06, relaxed": 0.0}, "share_of_the_defect's_time_in_r²SCAN": {"100 °C": "12%", "400 °C": "11%"}, "notes": ["Converging it again in HSE06 moved an atom by 0.8 Å, to the same structure as another site, so the two count once in relaxed HSE06."]}, {"site": "O 162 (In3Zn)", "film's_change": {"furthest_move": "In by 1.37 Å", "move_over_0.5_Å": "1 In, 3 Zn and 5 O", "bonds_broken": "3 In–O and 3 Zn–O", "bonds_made": "4 In–O and 1 Zn–O"}, "over_the_lowest_eV": {"r²SCAN": 0.03, "HSE06": 0.0, "DD-PBE0": 0.0, "HISS": 0.0, "HSE06, relaxed": 0.0}, "share_of_the_defect's_time_in_r²SCAN": {"100 °C": "13%", "400 °C": "14%"}}], "lowest_way_across_in_r²SCAN": {"steps": 18, "sites": "O 119 (In3Zn), O 82 (In4), O 163 (In4), O 147 (In3Zn), O 89 (In2Zn), O 105 (In2Zn2), O 110 (In2Zn2), O 119 (In3Zn)"}, "limiting_steps": [{"step": "O moves into the vacancy", "top": "a saddle", "sites": ["In2Zn2", "In3Zn"], "O_moves_Å": 2.65, "film's_change": {"furthest_move": "O by 2.65 Å", "move_over_0.5_Å": "1 O and 2 Zn", "bonds_broken": "3 In–O", "bonds_made": "2 In–O and 2 Zn–O"}, "moving_O's_metals": "Zn at 1.91 Å (4 O), Zn at 2.01 Å (4 O), In at 2.58 Å (6 O)", "atoms_within_3.5_Å_of_the_moving_O_xyz": "O 0.00 0.00 0.00; Zn -1.18 0.86 1.22; Zn -1.23 -1.12 -1.14; In 1.83 -1.72 -0.62; O 0.45 -1.55 -2.20; In 1.88 1.95 -0.39; O 2.57 0.22 -1.24; O -1.59 -2.69 0.14; O 0.69 2.15 -2.25; O -2.95 -0.17 1.22; In 1.16 0.25 -3.04; O -0.45 1.74 2.75; O -2.17 2.62 0.42; In -0.24 -2.98 1.79", "imaginary_wavenumber_cm⁻¹": 54, "over_the_lowest_site_eV": {"r²SCAN": 1.07, "HSE06": 1.25, "DD-PBE0": 1.25, "HISS": 1.6, "HSE06, relaxed": 1.29}, "prefactor_from_r²SCAN's_lowest_site_THz": {"100 °C": 56.0, "200 °C": 55.0, "300 °C": 54.0, "400 °C": 54.0}, "share_of_the_network's_resistance_in_r²SCAN": {"100 °C": "55%", "400 °C": "16%"}, "sets_the_barrier_in": ["r²SCAN", "HSE06", "DD-PBE0", "HISS", "HSE06, relaxed"]}, {"step": "the film rearranges about the defect", "top": "a saddle", "sites": ["In3Zn"], "O_moves_Å": 1.18, "film's_change": {"furthest_move": "O by 1.18 Å", "move_over_0.5_Å": "2 O", "bonds_broken": "2 In–O and 1 Zn–O", "bonds_made": "2 In–O"}, "moving_O's_metals": "Zn at 1.93 Å (4 O), In at 2.07 Å (5 O), In at 2.17 Å (5 O)", "atoms_within_3.5_Å_of_the_moving_O_xyz": "O 0.00 0.00 0.00; Zn 1.44 -0.62 1.14; In -0.39 2.03 -0.07; In -0.71 -1.29 -1.59; O -0.11 0.44 -2.63; O 0.18 -1.74 2.18; O -1.32 -2.51 0.01; In -1.87 -1.31 1.80; O -2.49 1.64 0.40; O 1.64 2.52 -0.96; O 2.20 0.86 2.12; In 1.82 1.09 -2.47; O -2.67 -0.51 -1.90; O 3.03 -1.34 0.23; Zn 0.45 -3.25 0.85; O 0.58 2.99 1.53", "imaginary_wavenumber_cm⁻¹": 65, "over_the_lowest_site_eV": {"r²SCAN": 1.07, "HSE06": 1.35, "DD-PBE0": 1.34, "HISS": 1.74}, "prefactor_from_r²SCAN's_lowest_site_THz": {"100 °C": 130.0, "200 °C": 110.0, "300 °C": 110.0, "400 °C": 100.0}, "share_of_the_network's_resistance_in_r²SCAN": {"100 °C": "4%", "400 °C": "38%"}, "notes": ["Here, a run in relaxed HSE06 failed."]}, {"step": "the film rearranges about the defect", "top": "a saddle", "sites": ["In3Zn"], "O_moves_Å": 0.91, "film's_change": {"furthest_move": "O by 0.91 Å", "move_over_0.5_Å": "6 O and 2 In", "bonds_broken": "3 In–O and 2 Zn–O", "bonds_made": "4 In–O and 2 Zn–O"}, "moving_O's_metals": "Zn at 1.95 Å (4 O), In at 2.07 Å (5 O), In at 2.32 Å (5 O)", "atoms_within_3.5_Å_of_the_moving_O_xyz": "O 0.00 0.00 0.00; Zn 1.38 -0.55 1.26; In -0.28 2.05 -0.11; In -0.68 -1.47 -1.66; O 0.41 0.03 -2.62; In 2.12 0.34 -1.58; In -1.81 -1.23 1.71; O 0.17 -1.69 2.23; O -1.26 -2.59 0.00; O -2.40 1.69 0.37; O 2.74 -1.17 -0.12; O 1.84 2.35 -0.89; O 2.32 0.91 2.07; O -2.52 -0.50 -2.02; Zn 0.48 -3.20 0.89; O 0.56 3.01 1.54", "imaginary_wavenumber_cm⁻¹": 106, "over_the_lowest_site_eV": {"r²SCAN": 1.27, "HSE06": 1.61, "DD-PBE0": 1.6, "HISS": 2.0, "HSE06, relaxed": 1.64}, "prefactor_from_r²SCAN's_lowest_site_THz": {"100 °C": 4400.0, "200 °C": 3800.0, "300 °C": 3500.0, "400 °C": 3300.0}, "share_of_the_network's_resistance_in_r²SCAN": {"100 °C": "18%", "400 °C": "16%"}}], "long-range_barrier_eV": {"r²SCAN": 1.07, "HSE06": 1.25, "DD-PBE0": 1.25, "HISS": 1.6, "HSE06, relaxed": 1.29}, "its_range_across_methods": {"eV": 0.54, "percent_of_their_mean": 41}, "that_barrier_plus_the_lowest_site's_formation_energy_eV": {"r²SCAN": 2.35, "HSE06": 2.57, "DD-PBE0": 3.15, "HISS": 3.7, "HSE06, relaxed": 2.63}, "plainly_relaxed_vacancies_over_the_lowest_site_in_r²SCAN_eV": {"least": 0.19, "median": 1.21}, "level_(+2/0)_between_the_lowest_forms,_from_the_conduction_edge_eV": {"r²SCAN": 0.59, "HSE06": 0.47, "DD-PBE0": 0.18, "HISS": 0.21, "HSE06, relaxed": 0.45}, "diffusivity": {"100 °C": {"log10_of_D_in_cm²/s": {"r²SCAN": -15.7, "HSE06": -17.9, "DD-PBE0": -17.8, "HISS": -22.5, "HSE06, relaxed": -18.3}, "range_in_decades": 6.7, "log10_of_D_at_the_edge": "the same"}, "200 °C": {"log10_of_D_in_cm²/s": {"r²SCAN": -12.8, "HSE06": -14.5, "DD-PBE0": -14.5, "HISS": -18.0, "HSE06, relaxed": -14.8}, "range_in_decades": 5.3, "log10_of_D_at_the_edge": "the same"}, "300 °C": {"log10_of_D_in_cm²/s": {"r²SCAN": -10.8, "HSE06": -12.3, "DD-PBE0": -12.3, "HISS": -15.1, "HSE06, relaxed": -12.5}, "range_in_decades": 4.3, "log10_of_D_at_the_edge": "the same"}, "400 °C": {"log10_of_D_in_cm²/s": {"r²SCAN": -9.5, "HSE06": -10.8, "DD-PBE0": -10.7, "HISS": -13.1, "HSE06, relaxed": -10.9}, "range_in_decades": 3.6, "log10_of_D_at_the_edge": "the same"}}, "Arrhenius_fit_of_D": {"activation_energy_eV": {"r²SCAN": 1.04, "HSE06": 1.18, "DD-PBE0": 1.18, "HISS": 1.56, "HSE06, relaxed": 1.23}, "log10_of_D0_in_cm²/s": {"r²SCAN": -1.7, "HSE06": -1.9, "DD-PBE0": -1.9, "HISS": -1.4, "HSE06, relaxed": -1.7}}, "notes": ["The defect was undone at 38 minima of charge +2, and gains of up to 0.42 eV were added back at 39 of all 522. Without that, r²SCAN's barrier in the search would be 1.25 eV and not 1.04.", "At 1 of the converged sites and tops the run in relaxed HSE06 failed or moved away, so the HSE06 single point stands in, plus the others' mean change on relaxing.", "At 1 of the sites and tops that matter the run at the full cutoff failed or moved away, so the search's energy stands in."], "run_times": ["rough r²SCAN relaxations of a search, in our DFT code, 143 runs (168 atoms): 8 to 42 s each on one H200.", "rough r²SCAN searches for saddles, from guesses or nudged elastic bands, with their descents, in our DFT code, 210 runs (167 atoms): 24 to 163 s each on one H200.", "rough r²SCAN nudged elastic bands with twice the images, and their saddles and descents, in our DFT code, 3 runs (167 atoms): 54 to 129 s each on one H200.", "r²SCAN relaxation and single point, in our DFT code, 8 runs (167 atoms): 12 to 19 s each on one H200.", "single points in HSE06, DD-PBE0, HISS, with the search for lower states, in our DFT code, 16 runs (167 atoms): 35 to 69 s each on one H200.", "HSE06 relaxation and single point, in our DFT code, 8 runs (167 atoms): 20 to 29 s each on one H200.", "the whole cell's rough r²SCAN force constants, by finite differences, in our DFT code, 16 runs (167 atoms): 108 to 157 s each on one H200.", "r²SCAN saddle search and single point, in our DFT code, 8 runs (167 atoms): 12 to 19 s each on one H200.", "HSE06 saddle search and single point, in our DFT code, 7 runs (167 atoms): 29 to 56 s each on one H200.", "the molecule O₂ in each method, in our DFT code (2 atoms): 246 s on 8 vCPUs (AMD EPYC)."]}